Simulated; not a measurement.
{"film": "amorphous In–Ga–Zn oxide (In:Ga:Zn = 1:2:1)", "defect": "one Cl in place of an O", "series": "Cl atoms in place of O in amorphous In–Ga–Zn oxide (In:Ga:Zn = 1:2:1), from site to site", "method": "Plane-wave PAW DFT in our DFT code, at the one k-point (¼, ¼, ¼) and at the film's own fixed lattice. r²SCAN found the structures, with the middle of a smooth cutoff at 330 eV in the searches and then at 540 eV. HSE06, DD-PBE0 and HISS are single points at those structures, at 510 eV. DD-PBE0 has 1/ε∞ = 0.287 of exact exchange, by the film's calculated ε∞, and HISS is a double range-separated hybrid. An even number of electrons was relaxed without spin, and then tested for a lower magnetic state in r²SCAN, but not in the hybrids. \"HSE06, relaxed\" is no single point, but has each structure converged again in HSE06. At each charge DFT relaxed starting structures about the site. Where a first round of those gave a form of the wanted sort, with an even number of electrons, a learned potential proposed more. The lowest form of that sort was taken, which needn't be the lowest in the cell. Where hops were searched, it then settled, step by step, into any lower minimum that it reaches with its charge kept, either over less than 0.2 eV or, if that minimum is no hop away, by a way no higher than its lowest hop. The film wasn't annealed about it. At +1 it's the ion Cl⁻ at the chosen O's site, or within 2.5 Å of it. At −1, r²SCAN searched for a form that traps two further electrons on metals, of which one lies within 4.2 Å of that site or of the ion. Where there is none, or the level (+1/−1) lies over the conduction edge, it's a shallow donor as far as this search shows, and any such trap is at most metastable. Its starts had the ion at or beside its site, so that form and level are for an ion that has had no time to diffuse away. Parting into a neutral vacancy and a distant ion is often lower, and is estimated apart, where both were calculated. That adds the vacancy's formation energy to that of the added ion that is its cell's lowest in r²SCAN, with no interaction or barrier. Charge 0 wasn't searched, since all three traps of one electron that we tested gave it to the band in a larger cell. A hop moves the defect by over 1.5 Å, or changes which anions are bonded to each other. It keeps its charge all the way, and in r²SCAN has a barrier back of at least 0.15 eV. Ways on which the charge leaves for a band weren't aimed at, and don't count. A move of under 2.5 Å counts only if the ion both loses a metal and gains one. Changing places with an O was hardly searched. A hop may only cross the void that it's in, and leaving that can take several times as much, so the lowest doesn't show how mobile it is. Its hops were aimed at places between the film's atoms. Most leave its own site vacant, though an O may move in. Those by way of a second vacancy, which may be far lower, weren't searched. A hop's barrier is r²SCAN's highest saddle over the start, with no zero-point energy or correction for images. Where it has several, those within 0.1 eV of that one were tested too, and some lower ones, as where its prefactor is large. Its rate adds the waiting time over any of them that lengthens the wait by a quarter or more in some method. An untested one may still be the slowest. A rate is along that one way, and counts no time in any minimum but the start. A hop's end may fall further. A single hop may be undone, so these aren't the activation energies of diffusion. Climbing-image nudged elastic bands (NEBs) ran towards the likeliest neighbouring minima. A saddle was sought at each hump, and any that converged was relaxed down both sides, until saddles, or NEBs with no hump, joined the two ends, or a few rounds had run. The lowest hops found are given, with each sort of end in turn. Rates are from harmonic transition-state theory with quantum modes and no thermal expansion, times Skodje and Truhlar's tunnelling factor for a parabolic barrier. A prefactor is one saddle's rate divided by exp(−barrier/kT), so it includes the zero-point energy, which the barrier leaves out. Every method's rate has r²SCAN's prefactor, in which any other mode within 15 cm⁻¹ of zero counts as 15. The modes are the whole cell's, at the lower cutoff. Structures and charges are r²SCAN's. A way that was still unjoined after a few rounds of NEBs was dropped, unless those put it under every joined hop, in which case more were run. In, Ga and Zn count as bonded to O, F or N within 2.65, 2.35 and 2.5 Å, and to Cl within 0.35 more. Two anions are bonded within 2.1 Å, or 2.3 with Cl. A metal's count of O leaves out an added O₂. Its bond to O is broken or made if it passes that length by 0.15 Å on both sides.", "film's_making": "The film is modelled by 8 cubic, periodic and stoichiometric cells of 171 atoms, with no surface and no hydrogen of their own. A learned potential cooled each from a melt, at 10 K/ps from 1,900 to 700 K, at no pressure. r²SCAN relaxed the cells to zero pressure, though a cube keeps a shear stress of about 1 GPa, and aged them: it put a vacancy (neutral, and +2) or a proton at each O, or a hydride beside each metal atom, relaxed, undid that and relaxed again, and kept any form that was over 0.04 eV lower with no O–O or metal–metal bond. A wider search can still find lower ones. A sputtered or ALD film isn't made so, and its structure may differ.", "known_errors": "At 14 sites of seven such defects in two compositions, r²SCAN's search was repeated with about twice the starts and paths. Two, of F and Cl in an O's place, found lower starts and hadn't ended. Of the others' 14 lowest barriers, eight stayed within 0.05 eV, and six fell, by 3 to 23%, so a lower hop is often missed. Converged again in cells four times as large, in r²SCAN at the lower cutoff, 13 barriers moved by 0.06 eV (root mean square; 4% of their mean), and one of them by about 20%. Another, which moves 26 atoms, didn't converge there. At the same structures, 94 r²SCAN barriers, none of them O₂'s, differed in VASP by 0.05 eV (root mean square; 4% of their mean), and the oxide ion's by 9%. Against the RPA at the same structures, 131 barriers of F, Cl, N₂ and the oxide ion differed by 8% in r²SCAN, 4% in HSE06, 5% in DD-PBE0 and 14% in HISS (root mean squares, over their mean of 1.3 eV). These defects' prefactors weren't tested, and nor was the harmonic approximation.", "lab_check": "We know of no measured barrier or rate that is surely this defect's, so these values are unchecked.", "cell": {"atoms": "In18 Ga36 Zn18 O99", "side_Å": 12.83, "film's_density_g/cm³": 5.66}, "site": "cell 3, site 150 (InGaZn), an O that was chosen at random, apart from its cell's others, though its defect then led to a lower form of the cell", "charges": [{"charge": "+1", "start": {"it_is": "a chloride ion", "its_anions": [{"atom": "Cl", "its_metals_(and_how_many_O_each_has)": "Zn at 2.35 Å (3 O), Ga at 2.55 Å (4 O), In at 2.57 Å (5 O)", "Bader_charge_e": -0.66}]}, "search": "36 relaxations at neighbouring places, 28 NEBs and 22 saddles, some of which may be the same, with some steps of its lowest way taken from another search in this cell, whose relaxations and NEBs aren't in these counts", "hops": [{"hop": "Cl moves to another place", "its_move_Å": 2.97, "its_metals": {"kept": "none", "lost": "InGaZn", "gained": "InGaZn2"}, "from_its_site_at_the_start_and_the_end_Å": [0.4, 3.3], "an_O_ends_within_1_Å_of_where_it_was": false, "saddles_on_the_way": 5, "film's_change": {"furthest_move": "Cl by 2.97 Å", "move_over_0.5_Å": "1 Cl, 4 O, 1 Ga and 2 Zn", "bonds_broken": "2 Ga–O and 2 Zn–O", "bonds_made": "1 In–O, 2 Ga–O and 1 Zn–O"}, "saddle": {"its_unstable_mode_moves_most": "Cl", "its_anions": [{"atom": "Cl", "its_metals_(and_how_many_O_each_has)": "Zn at 2.38 Å (3 O), Ga at 2.57 Å (4 O), In at 2.99 Å (5 O)", "Bader_charge_e": -0.7}], "atoms_within_3.5_Å_of_the_moving_Cl_xyz": "Cl 0.00 0.00 0.00; Zn 1.29 -1.86 0.71; Ga -1.12 0.47 -2.27; O -2.07 -1.07 -1.61; O 1.12 2.33 1.19; Zn 2.57 1.17 0.45; O 0.77 -2.71 -0.97; In -0.81 2.87 0.27; O 2.83 -0.69 0.72; O -1.58 1.78 1.87; Zn 1.33 -1.44 -2.33; O -1.68 2.08 -1.50; In 0.21 1.36 2.88; O 0.25 -0.25 -3.30; In -1.33 -3.05 -0.97", "imaginary_wavenumber_cm⁻¹": 71}, "end": {"it_is": "a chloride ion", "its_anions": [{"atom": "Cl", "its_metals_(and_how_many_O_each_has)": "Ga at 2.30 Å (4 O), Zn at 2.48 Å (4 O), Zn at 2.56 Å (4 O), In at 2.95 Å (5 O)", "Bader_charge_e": -0.68}]}, "end_over_the_start_eV": {"r²SCAN": 1.41, "HSE06": 1.43, "DD-PBE0": 1.46, "HISS": 1.56, "HSE06, relaxed": 1.43}, "barrier_eV": {"r²SCAN": 1.59, "HSE06": 1.6, "DD-PBE0": 1.64, "HISS": 1.76, "HSE06, relaxed": 1.6}, "barrier's_range_across_methods": {"eV": 0.17, "percent_of_their_mean": 10}, "zero-point_change_eV": -0.02, "rates": {"100 °C": {"prefactor_THz": 4.0, "log10_of_the_rate_per_second": {"r²SCAN": -8.9, "HSE06": -9.0, "DD-PBE0": -9.5, "HISS": -11.2, "HSE06, relaxed": -9.0}, "range_in_decades": 2.3}, "250 °C": {"prefactor_THz": 3.7, "log10_of_the_rate_per_second": {"r²SCAN": -2.8, "HSE06": -2.8, "DD-PBE0": -3.2, "HISS": -4.4, "HSE06, relaxed": -2.8}, "range_in_decades": 1.6}, "400 °C": {"prefactor_THz": 3.6, "log10_of_the_rate_per_second": {"r²SCAN": 0.6, "HSE06": 0.6, "DD-PBE0": 0.3, "HISS": -0.6, "HSE06, relaxed": 0.6}, "range_in_decades": 1.3}}}], "barriers_of_the_other_hops_that_were_found,_in_r²SCAN_at_the_lower_cutoff_eV": [2.83, 2.94, 2.97, 3.12], "notes": ["While its hops were searched, it settled 0.16 eV under the first search's lowest form, in r²SCAN, and they start from there."]}], "note_on_the_runs": "A run of rough relaxations has up to four, with the time of all and the steps of the longest.", "run_times": ["rough r²SCAN relaxations of a search, in our DFT code, 25 runs (171 atoms): 284 to 1,811 s each on 4 vCPUs (AMD EPYC, Intel Xeon).", "rough r²SCAN bands, with their saddles and descents, in our DFT code, 48 runs (171 atoms): 130 to 9,408 s each on 4 vCPUs (AMD EPYC, Intel Xeon).", "r²SCAN saddle search and single point, in our DFT code (171 atoms): 766 s on 8 vCPUs (Intel Xeon).", "single points in HSE06, DD-PBE0, HISS, with the search for lower states, in our DFT code, 2 runs (171 atoms): 43 to 46 s each on one H100.", "HSE06 saddle search and single point, in our DFT code (171 atoms): 32 s on one H100.", "r²SCAN relaxation and single point, in our DFT code (171 atoms): 191 s on 8 vCPUs (AMD EPYC).", "HSE06 relaxation and single point, in our DFT code (171 atoms): 27 s on one H100.", "the whole cell's rough r²SCAN force constants, by finite differences, in our DFT code, 2 runs (171 atoms): 191 to 202 s each on one H100."]}